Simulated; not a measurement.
{"series": "The cleavage of hcp crystals on (0 0 0 1), with Cr on their sites, 1 in 4 cells", "what_changes": "the crystal", "about": "These values are gathered from the members' own records, and the series may have further members that aren't given here. A pair of members is compared in the methods that have both. The methods disagree on it if two put it in opposite orders, each by more than any stated margin, and it's otherwise too close to tell if one is within that margin. Signs are counted likewise. A percentage is null where the mean size is within the margin. Agreement between methods doesn't show that they're right.", "quantities": [{"quantity": "the change in the relaxed work of separation, in eV for each guest", "methods_and_checks": [{"for": ["Co"], "about": "The work of separation is the energy to part the crystal at a cut, per unit area, and so is the sum of the two new faces' energies. The rigid one moves the two sides apart with no atom relaxed, and the traction is its slope with the opening. The relaxed work's change for each guest is the guest's energy on the new face less that in the crystal, which is the segregation energy in Rice and Wang's theory of embrittlement. A negative one weakens the crystal. The number of guests is fixed, as in a fast fracture, and every cell is neutral. PBEsol relaxed a member in VASP 6.6.1 (a patched build), and any other functional is a single point on its structures, strained to its own lattice but for HSE06 and r²SCAN+rVV10. On the cases calculated so far, the main method missed its check against published measurements, most of them taken from abstracts or at second hand: against solutes' measured enthalpies of segregation to elements' surfaces, the sign was right in 63 of 69. The size was off by 85% (0.33 eV) at the median of 30, and typically 1.7 times the measured one, and the order was right in 87% of the pairs whose measurements differ by over 30%."}, {"for": ["Ru"], "about": "The work of separation is the energy to part the crystal at a cut, per unit area, and so is the sum of the two new faces' energies. The rigid one moves the two sides apart with no atom relaxed, and the traction is its slope with the opening. The relaxed work's change for each guest is the guest's energy on the new face less that in the crystal, which is the segregation energy in Rice and Wang's theory of embrittlement. A negative one weakens the crystal. The number of guests is fixed, as in a fast fracture, and every cell is neutral. r²SCAN relaxed a member in VASP 6.6.1 (a patched build), and any other functional is a single point on its structures, strained to its own lattice but for HSE06 and r²SCAN+rVV10. On the cases calculated so far, the main method missed its check against published measurements, most of them taken from abstracts or at second hand: against solutes' measured enthalpies of segregation to elements' surfaces, the sign was right in 63 of 69. The size was off by 85% (0.33 eV) at the median of 30, and typically 1.7 times the measured one, and the order was right in 87% of the pairs whose measurements differ by over 30%."}], "members": [{"member": "Co", "PBEsol": 0.24, "r2SCAN": -0.12, "RPBE": 0.07, "r2SCAN+rVV10": -0.11}, {"member": "Ru", "note": "From either of two starts, a single point for PBEsol's value kept under half the moments of the state that it repeats, so it may be another magnetic state's. From either of two starts, a single point for RPBE's value kept under half the moments of the state that it repeats, so it may be another magnetic state's. r²SCAN gave the host's atoms at the faces moments of up to 0.54 μB, though the crystal isn't a magnet. It tends to overstate metals' magnetism. ", "r2SCAN": -0.23, "PBEsol": 0.2, "RPBE": 0.06, "r2SCAN+rVV10": -0.24}], "agreement": {"margin": 0.03, "all methods": {"on_each_member's_sign": {"agree": 0, "disagree": 2}, "on_each_pair's_order": {"agree": 0, "disagree": 0, "too_close_to_tell": 1}}, "r2SCAN against PBEsol": {"on_each_member's_sign": {"agree": 0, "disagree": 2}, "on_each_pair's_order": {"agree": 1, "disagree": 0}, "mean_difference": -0.395, "mean_absolute_difference_as_percent_of_the_mean_size": 179.5, "mean_absolute_difference_in_changes_between_members_as_percent_of_their_mean_size": 175.0}, "RPBE against PBEsol": {"on_each_member's_sign": {"agree": 2, "disagree": 0}, "on_each_pair's_order": {"agree": 0, "disagree": 0, "too_close_to_tell": 1}, "mean_difference": -0.155, "mean_absolute_difference_as_percent_of_the_mean_size": 70.5, "mean_absolute_difference_in_changes_between_members_as_percent_of_their_mean_size": 75.0}, "r2SCAN+rVV10 against PBEsol": {"on_each_member's_sign": {"agree": 0, "disagree": 2}, "on_each_pair's_order": {"agree": 1, "disagree": 0}, "mean_difference": -0.395, "mean_absolute_difference_as_percent_of_the_mean_size": 179.5, "mean_absolute_difference_in_changes_between_members_as_percent_of_their_mean_size": 225.0}}}, {"quantity": "the change in the peak of the rigid traction, in per cent", "methods_and_checks": [{"for": ["Co"], "about": "The work of separation is the energy to part the crystal at a cut, per unit area, and so is the sum of the two new faces' energies. The rigid one moves the two sides apart with no atom relaxed, and the traction is its slope with the opening. The relaxed work's change for each guest is the guest's energy on the new face less that in the crystal, which is the segregation energy in Rice and Wang's theory of embrittlement. A negative one weakens the crystal. The number of guests is fixed, as in a fast fracture, and every cell is neutral. PBEsol relaxed a member in VASP 6.6.1 (a patched build), and any other functional is a single point on its structures, strained to its own lattice but for HSE06 and r²SCAN+rVV10. On the cases calculated so far, the main method missed its check against published measurements, most of them taken from abstracts or at second hand: against solutes' measured enthalpies of segregation to elements' surfaces, the sign was right in 63 of 69. The size was off by 85% (0.33 eV) at the median of 30, and typically 1.7 times the measured one, and the order was right in 87% of the pairs whose measurements differ by over 30%."}, {"for": ["Ru"], "about": "The work of separation is the energy to part the crystal at a cut, per unit area, and so is the sum of the two new faces' energies. The rigid one moves the two sides apart with no atom relaxed, and the traction is its slope with the opening. The relaxed work's change for each guest is the guest's energy on the new face less that in the crystal, which is the segregation energy in Rice and Wang's theory of embrittlement. A negative one weakens the crystal. The number of guests is fixed, as in a fast fracture, and every cell is neutral. r²SCAN relaxed a member in VASP 6.6.1 (a patched build), and any other functional is a single point on its structures, strained to its own lattice but for HSE06 and r²SCAN+rVV10. On the cases calculated so far, the main method missed its check against published measurements, most of them taken from abstracts or at second hand: against solutes' measured enthalpies of segregation to elements' surfaces, the sign was right in 63 of 69. The size was off by 85% (0.33 eV) at the median of 30, and typically 1.7 times the measured one, and the order was right in 87% of the pairs whose measurements differ by over 30%."}], "members": [{"member": "Co", "PBEsol": 0.7, "r2SCAN": -6.6, "RPBE": -1.2, "r2SCAN+rVV10": -6.3}, {"member": "Ru", "note": "From either of two starts, a single point for PBEsol's value kept under half the moments of the state that it repeats, so it may be another magnetic state's. From either of two starts, a single point for RPBE's value kept under half the moments of the state that it repeats, so it may be another magnetic state's. r²SCAN gave the host's atoms at the faces moments of up to 0.54 μB, though the crystal isn't a magnet. It tends to overstate metals' magnetism. ", "r2SCAN": -4.9, "PBEsol": 0.0, "RPBE": -2.4, "r2SCAN+rVV10": -4.8}], "agreement": {"margin": 1.0, "all methods": {"on_each_member's_sign": {"agree": 0, "disagree": 0, "too_close_to_tell": 2}, "on_each_pair's_order": {"agree": 0, "disagree": 1}}, "r2SCAN against PBEsol": {"on_each_member's_sign": {"agree": 0, "disagree": 0, "too_close_to_tell": 2}, "on_each_pair's_order": {"agree": 0, "disagree": 0, "too_close_to_tell": 1}, "mean_difference": -6.1, "mean_absolute_difference_as_percent_of_the_mean_size": null, "mean_absolute_difference_in_changes_between_members_as_percent_of_their_mean_size": null}, "RPBE against PBEsol": {"on_each_member's_sign": {"agree": 0, "disagree": 0, "too_close_to_tell": 2}, "on_each_pair's_order": {"agree": 0, "disagree": 0, "too_close_to_tell": 1}, "mean_difference": -2.15, "mean_absolute_difference_as_percent_of_the_mean_size": null, "mean_absolute_difference_in_changes_between_members_as_percent_of_their_mean_size": null}, "r2SCAN+rVV10 against PBEsol": {"on_each_member's_sign": {"agree": 0, "disagree": 0, "too_close_to_tell": 2}, "on_each_pair's_order": {"agree": 0, "disagree": 0, "too_close_to_tell": 1}, "mean_difference": -5.9, "mean_absolute_difference_as_percent_of_the_mean_size": null, "mean_absolute_difference_in_changes_between_members_as_percent_of_their_mean_size": null}}}]}